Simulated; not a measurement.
{"formula": "InNb3(PO4)6", "space_group": "R3", "property": "surface energy and band edges", "of": {"face": "(1 0 -1 4)", "terminations": ["Nb2O4, with O at 0.19 Å beneath it as cut", "InNbO3, with O at 0.15 Å beneath it as cut"]}, "method": {"name": "r²SCAN on a slab", "program": "dft"}, "notes": ["The cut breaks 5.5 Nb–O (1.94 to 1.96 Å) and 1.8 In–O (2.11 Å) bonds per nm², for the two new faces together.", "The slab's two sides differ, so its energy and stress are their means, and any pair of numbers is in the order of the terminations.", "The slab is bare and stoichiometric. A learned potential (PET-OMat) chose its cut.", "The remaining notes are on the crystal's structure and ground state.", "In a wide-gap oxide of Ti, V, Nb, Ta, Mo or W, the gap in r²SCAN is typically 0 to 15% below the measured edge of absorption, by our tests."], "caution": "Some of these results are doubtful; see the notes after them.", "values": {"mean_surface_energy_J_per_m2": null, "ionisation_energy_eV": null, "electron_affinity_eV": null}, "structure": {"cell": {"a": 8.691, "c": 22.374}, "sites": [["In", "3a", 0, 0, 0.0006], ["Nb", "3a", 0, 0, 0.2186], ["Nb", "3a", 0, 0, 0.5009], ["Nb", "3a", 0, 0, 0.7171], ["P", "9b", 0.0019, 0.7181, 0.1087], ["P", "9b", 0.0557, 0.3835, 0.2763], ["O", "9b", 0.0058, 0.8136, 0.4545], ["O", "9b", 0.0174, 0.1902, 0.2689], ["O", "9b", 0.0531, 0.8432, 0.7647], ["O", "9b", 0.0616, 0.8389, 0.0558], ["O", "9b", 0.1588, 0.4811, 0.2199], ["O", "9b", 0.1594, 0.6874, 0.8322], ["O", "9b", 0.1704, 0.4431, 0.6143], ["O", "9b", 0.1803, 0.4631, 0.3307]], "relaxed_in": "r²SCAN", "starting_structure": "a guess, made by putting other elements into another crystal's structure, and relaxing or resizing it with learned potentials", "slab": {"atoms": 170, "thickness_A": 22.4, "surface_cell": {"a": 8.69, "b": 12.5, "gamma": 90.0}}}, "ground_state": {"method": "r²SCAN", "program": "dft", "energy_above_hull_meV_per_atom": 0, "magnetic_order": "none"}, "notes_on_the_results": {"notes": ["As cut, the slab has an electric field inside, from a polar cut or from charge that passes between its sides, and it wasn't relaxed. Another termination of this face needn't have one. Such a field tilts a slab's levels, and makes its energy depend on its thickness. So its figures are unreliable, and none is given as a value."], "on_the_method": {"known_error": "None applies, since it gives no value."}}, "run_times": {"this_property": ["The learned potential PET-OMat, first guess at the structure, which DFT may not use (34 atoms): 19 s on 4 vCPUs (AMD EPYC).", "The learned potential PET-OMat, screening and relaxations of candidate slabs, 6 runs: from 8 s (at most 128 atoms) to 11 min (at most 200 atoms, 5 faces) on 16 vCPUs, summing to 34 min.", "r²SCAN single point, 26 runs: from 15 s (34 atoms, 36 k-points) to 24 min (204 atoms, 20 k-points, cell with vacuum) on 16 vCPUs (Intel Xeon), summing to 2.3 h.", "r²SCAN single point, 3 runs (34 atoms, 36 k-points): 50 s each on 4 vCPUs (Intel Xeon), summing to 2.5 min.", "r²SCAN relaxation in a fixed cell, 7 runs (cell with vacuum): from 93 s (68 atoms, 4 k-points, 18 steps) to 16 min (204 atoms, 4 k-points, 21 steps) on 16 vCPUs (Intel Xeon), summing to 46 min.", "r²SCAN single point with band energies, 3 runs (cell with vacuum): from 9.3 min (170 atoms, 12 k-points, bands at 17 k-points) to 15 min (102 atoms, 49 k-points, bands at 20 k-points) on 16 vCPUs (Intel Xeon), summing to 34 min.", "r²SCAN single point with band energies (34 atoms, 16 k-points, bands at 1 k-point): 14 s on 4 vCPUs (Intel Xeon).", "HSE06 single point with band energies (34 atoms, 16 k-points, bands at 4 k-points): 99 s on 16 vCPUs (Intel Xeon).", "HSE06 single point, 2 runs (cell with vacuum): 3.5 min (102 atoms, 4 k-points) and 4.0 min (68 atoms, 9 k-points) on 16 vCPUs (Intel Xeon).", "Together these used 70 vCPU-hours.", "These runs were for 5 cuts of its faces together."]}}